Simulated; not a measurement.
{"property": "nucleation of a metal on a surface: a small cluster, flat against heaped", "metal": "Cu", "atoms": 2, "substrate": "monolayer 1T-HfS₂", "series": ["Cu clusters on monolayer 1T-HfS₂, by the number of atoms", "Clusters of 2 atoms on monolayer 1T-HfS₂, by the metal", "Clusters of 2 Cu atoms, by the substrate"], "slab": "It's one free-standing layer. Its cell has 48 atoms.", "method": "Plane-wave PAW DFT, with a dipole correction, a 2×2 k-mesh and 0.03 eV of Gaussian smearing, from which the energies are extrapolated to none. r²SCAN+rVV10 (cutoff 450 eV) chose the structures. PBEsol (420 eV) and rev-vdW-DF2 (420 eV) relaxed those again wherever they give a value, with no wider search. Each of these has its own lattice constant. HSE06+D3(BJ) (420 eV) gives single points on r²SCAN+rVV10's structures. In the DFT code each final energy had a search for lower electronic states with collinear spins, which doesn't try every magnetic order. There is no spin–orbit, zero-point or thermal term, and no vibrations were calculated. The free atom is in each method's lowest state, which needn't be the real atom's.", "search": "The learned potentials PET-MAD-S v1.6.0 and PET-OMat-S v1.0.0 (with D3) and a third one relaxed 350 random, grown and altered starts, and any that split or came within 4.3 Å of its periodic image was dropped. r²SCAN+rVV10 at 450 eV on a 1×1 k-mesh shifted off Γ began to relax 15 of their low structures, and went on with 5, of which 3 had the full settings. A potential also chose some of the relaxations' steps, but every structure here ends on DFT's own forces (at most 0.06 eV/Å, or 0.08 in the other relaxed methods).", "definitions": "A cluster is heaped if an atom sits on top of others, or stands over 1.2 Å above one and clearly further from the slab, so an upright one counts. Any other is called flat, and can be tilted, puckered or even three-dimensional. Either may be a saddle. One under which a bond of the slab has parted counts apart, as reacted. Reactions, alloying and defects weren't searched for. But for their difference, the energies are of the lower of flat and heaped, and a positive binding is a gain.", "known_errors": "This method missed our own marks against measurements. In r²SCAN+rVV10, dimers' binding on metals had a median error of 47% (0.09 eV; always guessing the measured median gives 34%), too strong in 6 of 14, with the right sign in 10 of 11 changes over 0.1 eV. Lone atoms' binding, nearly all on metals, had a median error of 26% (0.53 eV; always guessing the measured median gives 15%), too strong in 21 of 26, with the right sign in 48 of 62 changes over 0.1 eV. Whether the flat cluster of six is the lower gave the observed wetting in 50 of 59 pairs, and wrongly said 'wets' in 9 and 'does not wet' in 0, while guessing that metals alone are wetted gets 50. No nitride, silica or passivated face was among these. A search of twice the effort from another seed, on 25 random pairs of this sort, ended over 0.1 eV lower for 8 of 129 structures and as much higher for 1 (by at most 1.2 eV, or 11% of that one's binding against free atoms). It found 6 forms that the first hadn't, and missed 3. With a denser mesh (and a metal one layer thicker) or a wider sheet, the binding per atom of 12 clusters of four against free atoms moved by at most 0.09 eV (2%). Heaped less flat moved by at most 0.11 eV (10% of its mean size), but for one case whose new search missed the lowest heap, by 2.0 eV.", "doubts": ["Some of these results are doubtful; see the notes after them."], "energies_eV": {"heaped less flat, for the whole cluster (positive if flat is lower)": {"r²SCAN+rVV10": 1.01, "PBEsol": 1.31, "rev-vdW-DF2": 0.78, "HSE06+D3(BJ)": 0.77}, "binding per atom, against lone adatoms": {"r²SCAN+rVV10": -0.33, "PBEsol": -0.37, "rev-vdW-DF2": -0.31, "HSE06+D3(BJ)": -0.29}, "binding of the last atom, against a lone adatom": {"r²SCAN+rVV10": -0.67, "PBEsol": -0.73, "rev-vdW-DF2": -0.62, "HSE06+D3(BJ)": -0.58}, "energy per atom over the bulk metal": {"r²SCAN+rVV10": 1.55, "PBEsol": 1.16, "rev-vdW-DF2": 1.32}, "binding per atom, against free atoms": {"r²SCAN+rVV10": 2.59, "PBEsol": 2.92, "rev-vdW-DF2": 2.28, "HSE06+D3(BJ)": 2.14}}, "agreement_on_the_sign": {"heaped less flat, for the whole cluster (positive if flat is lower)": "all 4 methods agree", "binding per atom, against lone adatoms": "all 4 methods agree"}, "structures_in_r²SCAN+rVV10": {"surface_cell_ang": [[14.53, 0.0], [7.27, 12.59]], "flat": {"shape": "a line", "raised_atoms": 0, "distances_between_neighbours_ang": [2.43], "each_atom's_nearest_in_the_slab_ang": ["S 2.16, S 2.24, S 2.25", "S 2.19, S 2.35, S 2.36"], "heights_over_the_clean_slab's_highest_atom_but_H_ang": [0.52, 0.96], "largest_move_of_a_slab_atom_but_H_ang": 0.26, "bader_charge_e": 0.9, "atoms'_Hirshfeld_moments_muB": [0.0, 0.0], "moment_of_the_cell_muB": 0.0, "work_function_eV": 4.66, "binding_within_the_cluster_lifted_off_and_frozen_eV": 2.05, "binding_of_that_frozen_cluster_to_the_slab_eV": 3.13, "distance_to_its_periodic_image_ang": 12.5, "atoms_from_its_middle_ang": ["Cu 1.04 -0.59 -0.22", "Cu -1.04 0.59 0.22"], "nearest_slab_atoms_ang": ["S 2.86 -1.65 -0.66", "S -2.73 1.58 -0.76", "S 0.91 1.60 -0.64", "S -0.93 -1.59 -0.64", "Hf -0.89 0.52 -2.44", "Hf 2.84 0.51 -2.19", "Hf 0.98 -2.71 -2.19"]}, "heaped": {"shape": "a line", "raised_atoms": 1, "distances_between_neighbours_ang": [2.27], "each_atom's_nearest_in_the_slab_ang": ["S 2.25, S 2.25, S 2.25", "S 3.68"], "heights_over_the_clean_slab's_highest_atom_but_H_ang": [0.78, 3.05], "largest_move_of_a_slab_atom_but_H_ang": 0.05, "bader_charge_e": 0.33, "atoms'_Hirshfeld_moments_muB": [0.0, 0.0], "moment_of_the_cell_muB": 0.0, "highest_filled_and_lowest_empty_level_on_the_mesh_from_the_vacuum_eV": [-5.11, -4.9], "binding_within_the_cluster_lifted_off_and_frozen_eV": 2.22, "binding_of_that_frozen_cluster_to_the_slab_eV": 1.94, "distance_to_its_periodic_image_ang": 14.5, "atoms_from_its_middle_ang": ["Cu -0.01 0.00 -1.14", "Cu 0.01 0.00 1.14"], "nearest_slab_atoms_ang": ["S -1.85 -1.07 -1.87", "S -0.01 2.12 -1.87", "S 1.83 -1.07 -1.87", "Hf -1.83 1.05 -3.37", "Hf -0.01 -2.10 -3.37", "Hf 1.81 1.04 -3.37"]}}, "states_in_HSE06+D3(BJ)": {"flat": {"moment_of_the_cell_muB": 1.0, "work_function_eV": 4.48}, "heaped": {"moment_of_the_cell_muB": 0.0, "highest_filled_and_lowest_empty_level_on_the_mesh_from_the_vacuum_eV": [-5.15, -4.69]}, "clean slab": {"band_edges_from_the_vacuum_on_a_3x3_mesh_through_Gamma_eV": [-7.02, -4.89]}, "D3's_part_of_heaped_less_flat_which_can_jump_with_coordination_eV": 0.21}, "lone_adatom": {"binding_against_the_free_atom_eV": {"r²SCAN+rVV10": 2.92, "PBEsol": 3.28, "rev-vdW-DF2": 2.59, "HSE06+D3(BJ)": 2.43}, "in_r²SCAN+rVV10": {"each_atom's_nearest_in_the_slab_ang": ["S 2.20, S 2.20, S 2.20"], "heights_over_the_clean_slab's_highest_atom_but_H_ang": [0.51], "largest_move_of_a_slab_atom_but_H_ang": 0.08, "bader_charge_e": 0.49, "atoms'_Hirshfeld_moments_muB": [0.0], "moment_of_the_cell_muB": 0.0, "work_function_eV": 4.91}}, "free_atom's_unpaired_electrons": {"r²SCAN+rVV10": 1.0, "PBEsol": 1.0, "rev-vdW-DF2": 1.0, "HSE06+D3(BJ)": 1.0}, "bulk_metal_cohesive_energy_eV": {"r²SCAN+rVV10": 4.14, "PBEsol": 4.08, "rev-vdW-DF2": 3.6}, "clean_slab_in_r²SCAN+rVV10": {"band_edges_from_the_vacuum_on_a_3x3_mesh_through_Gamma_eV": [-6.71, -5.08]}, "notes_on_the_results": {"doubts": ["The program questioned the state or energy of the lone adatom in HSE06+D3(BJ) (excitonic_instability) and the flat cluster in HSE06+D3(BJ) (excitonic_instability)."]}, "run_times": ["relaxations with a learned potential, and not DFT, 6 runs (49 to 50 atoms): 1 to 12 s each on one shared H100.", "search for a cluster's structures on the learned potential PET-MAD-S v1.6.0, 2 runs (49 to 50 atoms): 97 to 253 s each on 8 vCPUs (AMD EPYC).", "search for a cluster's structures on the learned potential PET-OMat-S v1.0.0, 2 runs (49 to 50 atoms): 97 to 182 s each on 8 vCPUs (AMD EPYC).", "r²SCAN+rVV10 points of a first look at a cluster, in the DFT code, 9 runs (49 to 50 atoms): 86 to 227 s each on 8 vCPUs (AMD EPYC, AMD EPYC 9755, Intel Xeon).", "r²SCAN+rVV10 points of a first look at a cluster (first steps chosen on PET-MAD-S v1.6.0, corrected to them), in the DFT code, 6 runs (49 to 50 atoms): 118 to 526 s each on 8 vCPUs (AMD EPYC, AMD EPYC 9755, Intel Xeon).", "r²SCAN+rVV10 points of a first look at a cluster (first steps chosen on PET-OMat-S v1.0.0, corrected to them), in the DFT code, 5 runs (49 to 50 atoms): 124 to 448 s each on 8 vCPUs (AMD EPYC, Intel Xeon).", "r²SCAN+rVV10 points that relax a cluster, in the DFT code, 2 runs (50 atoms): 48 to 193 s each on 8 vCPUs (AMD EPYC, AMD EPYC 9755).", "r²SCAN+rVV10 points that relax a cluster (first steps chosen on PET-MAD-S v1.6.0, corrected to them), in the DFT code, 3 runs (49 to 50 atoms): 39 to 151 s each on 8 vCPUs (AMD EPYC, Intel Xeon).", "r²SCAN+rVV10 points that relax a cluster, with the search for lower states (first steps chosen on PET-OMat-S v1.0.0, corrected to them), in the DFT code, 2 runs (49 to 50 atoms): 285 to 860 s each on 16 vCPUs (AMD EPYC, Intel Xeon).", "r²SCAN+rVV10 points that relax a cluster, with the search for lower states, in the DFT code (50 atoms): 972 s on 16 vCPUs (Intel Xeon).", "r²SCAN+rVV10 points that relax a cluster, with the search for lower states (first steps chosen on PET-MAD-S v1.6.0, corrected to them), in the DFT code, 2 runs (49 to 50 atoms): 260 to 731 s each on 16 vCPUs (AMD EPYC, AMD EPYC 9755).", "PBEsol points that relax a cluster, with the search for lower states (first steps chosen on PET-OMat-S v1.0.0, corrected to them), in the DFT code (50 atoms): 305 s on 16 vCPUs (Intel Xeon).", "rev-vdW-DF2 points that relax a cluster, with the search for lower states (first steps chosen on PET-OMat-S v1.0.0, corrected to them), in the DFT code (50 atoms): 261 s on 16 vCPUs (AMD EPYC).", "HSE06+D3(BJ) single point of a cluster on its slab, with the search for lower states, in the DFT code, 3 runs (49 to 50 atoms): 1,119 to 2,093 s each on 32 vCPUs (AMD EPYC, Intel Xeon).", "r²SCAN+rVV10 single points of a cluster lifted off its slab, with the search for lower states, in the DFT code, 2 runs (2 atoms): 49 to 67 s each on 8 vCPUs (AMD EPYC 9755).", "PBEsol points that relax a cluster, with the search for lower states (first steps chosen on PET-MAD-S v1.6.0, corrected to them), in the DFT code, 2 runs (49 to 50 atoms): 134 to 149 s each on 16 vCPUs (AMD EPYC, AMD EPYC 9R45).", "rev-vdW-DF2 points that relax a cluster, with the search for lower states (first steps chosen on PET-MAD-S v1.6.0, corrected to them), in the DFT code, 2 runs (49 to 50 atoms): 230 to 360 s each on 16 vCPUs (Intel Xeon).", "r²SCAN+rVV10 scan of a sheet's lattice constant in the DFT code (3 atoms): 15 s on 8 vCPUs (AMD EPYC).", "r²SCAN+rVV10 relaxation of a clean slab (48 atoms): 117 s on 16 vCPUs (AMD EPYC).", "test of whether clusters break a slab's bonds, on the learned potential PET-MAD-S v1.6.0 (52 atoms): 51 s on 4 vCPUs (Intel Xeon).", "test of whether clusters break a slab's bonds, on the learned potential PET-OMat-S v1.0.0 (52 atoms): 51 s on 4 vCPUs (Intel Xeon).", "drawing of a cluster's random starts, 14 runs (49 to 54 atoms): 1 to 3 s each on 4 vCPUs (AMD EPYC).", "PBEsol scan of a sheet's lattice constant in the DFT code (3 atoms): 12 s on 8 vCPUs (AMD EPYC).", "PBEsol relaxation of a clean slab, 2 runs (48 atoms): 10 to 64 s each on 16 vCPUs (AMD EPYC).", "rev-vdW-DF2 scan of a sheet's lattice constant in the DFT code (3 atoms): 22 s on 8 vCPUs (AMD EPYC).", "rev-vdW-DF2 relaxation of a clean slab, 2 runs (48 atoms): 16 to 144 s each on 16 vCPUs (AMD EPYC).", "r²SCAN+rVV10 single point of a clean slab, with the search for lower states, in the DFT code (48 atoms): 104 s on 16 vCPUs (AMD EPYC).", "r²SCAN+rVV10 states of a free atom in the DFT code (1 atoms): 31 s on 8 vCPUs (AMD EPYC).", "r²SCAN+rVV10 relaxation of a bulk metal in the DFT code (1 atoms): 8 s on 8 vCPUs (AMD EPYC).", "r²SCAN+rVV10 single point of a clean slab, for its band edges, in the DFT code (48 atoms): 10 s on one H200.", "PBEsol single point of a clean slab, with the search for lower states, in the DFT code (48 atoms): 49 s on 16 vCPUs (AMD EPYC).", "PBEsol states of a free atom in the DFT code (1 atoms): 11 s on 8 vCPUs (AMD EPYC).", "PBEsol relaxation of a bulk metal in the DFT code (1 atoms): 7 s on 8 vCPUs (AMD EPYC).", "rev-vdW-DF2 single point of a clean slab, with the search for lower states, in the DFT code (48 atoms): 61 s on 16 vCPUs (AMD EPYC).", "rev-vdW-DF2 states of a free atom in the DFT code (1 atoms): 23 s on 8 vCPUs (AMD EPYC).", "rev-vdW-DF2 relaxation of a bulk metal in the DFT code (1 atoms): 8 s on 8 vCPUs (AMD EPYC).", "HSE06+D3(BJ) single point of a clean slab, with the search for lower states, in the DFT code (48 atoms): 37 s on one H200.", "HSE06+D3(BJ) states of a free atom in the DFT code (1 atoms): 22 s on 8 vCPUs (AMD EPYC).", "HSE06+D3(BJ) single point of a clean slab, for its band edges, in the DFT code (48 atoms): 12 s on one H200."]}